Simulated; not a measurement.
{"series": "Adsorption of chlorinating gases on α-cristobalite SiO₂(101) with 2.4 OSiMe₃ and 2.4 OH per nm²", "what_changes": "the gas", "about": "These values are gathered from the members' own records, and the series may have further members that aren't given here. A pair of members is compared in the methods that have both. The methods disagree on it if two put it in opposite orders, each by more than any stated margin, and it's otherwise too close to tell if one is within that margin. Signs are counted likewise. A percentage is null where the mean size is within the margin. Agreement between methods doesn't show that they're right.", "quantities": [{"quantity": "adsorption energy, in eV", "methods_and_checks": ["Plane-wave PAW DFT, with one adsorbate in a periodic slab's cell. A learned potential proposed the poses, r²SCAN+rVV10 relaxed the best, and the other functionals took its lowest structure, which they relaxed again on metals and left as it was elsewhere, so another form may be lower in them. Each value is for the lowest structure found in which the adsorbate stays whole, counted from the clean slab and the free adsorbate, and is negative for binding. A member that reacted in every start, or in effect in its lowest structure, is missing. Reactions weren't searched for and no barrier was calculated, so a member with no remark on a lower product may be only metastable too. Members can also differ in their cell, as each one's coverage shows, and unlike surfaces in their slab's thickness and in how fully they're ended."], "members": [{"member": "HCl", "note": "0.6 per nm²; hydrogen-bonded, reaching below the outermost atoms; its class is unchecked against measurements; its own record has a doubt", "r²SCAN+rVV10": -0.49, "rev-vdW-DF2": -0.48, "RPBE-D3": -0.41, "HSE06-D3": -0.49, "ωB97M-V": -0.45}, {"member": "Cl2", "note": "0.6 per nm²; no bond to the surface, reaching below the outermost atoms; the search also met a lower product of a reaction, at -2.67 eV in r²SCAN+rVV10; its class is unchecked against measurements; its own record has a doubt", "r²SCAN+rVV10": -0.39, "rev-vdW-DF2": -0.35, "RPBE-D3": -0.29, "HSE06-D3": -0.37, "ωB97M-V": -0.37}, {"member": "BCl3", "note": "0.6 per nm²; B bonded to the surface's O at 1.61 Å, reaching below the outermost atoms; the search also met a lower product of a reaction, at -0.99 eV in r²SCAN+rVV10; its class is unchecked against measurements; its own record has a doubt", "r²SCAN+rVV10": -0.53, "rev-vdW-DF2": -0.4, "RPBE-D3": -0.2, "HSE06-D3": -0.59, "ωB97M-V": -0.67}, {"member": "SOCl2", "note": "0.6 per nm²; hydrogen-bonded, reaching below the outermost atoms; the search also met a lower product of a reaction, at -0.80 eV in r²SCAN+rVV10; its class is unchecked against measurements; its own record has a doubt", "r²SCAN+rVV10": -0.51, "rev-vdW-DF2": -0.44, "RPBE-D3": -0.38, "HSE06-D3": -0.56, "ωB97M-V": -0.59}], "agreement": {"margin": 0.05, "all methods": {"on_each_member's_sign": {"agree": 4, "disagree": 0}, "on_each_pair's_order": {"agree": 2, "disagree": 3, "too_close_to_tell": 1}}, "rev-vdW-DF2 against r²SCAN+rVV10": {"on_each_member's_sign": {"agree": 4, "disagree": 0}, "on_each_pair's_order": {"agree": 2, "disagree": 0, "too_close_to_tell": 4}, "mean_difference": 0.0625, "mean_absolute_difference_as_percent_of_the_mean_size": 13.0, "mean_absolute_difference_in_changes_between_members_as_percent_of_their_mean_size": 88.6}, "RPBE-D3 against r²SCAN+rVV10": {"on_each_member's_sign": {"agree": 4, "disagree": 0}, "on_each_pair's_order": {"agree": 2, "disagree": 1, "too_close_to_tell": 3}, "mean_difference": 0.16, "mean_absolute_difference_as_percent_of_the_mean_size": 33.3, "mean_absolute_difference_in_changes_between_members_as_percent_of_their_mean_size": 177.3}, "HSE06-D3 against r²SCAN+rVV10": {"on_each_member's_sign": {"agree": 4, "disagree": 0}, "on_each_pair's_order": {"agree": 3, "disagree": 0, "too_close_to_tell": 3}, "mean_difference": -0.0225, "mean_absolute_difference_as_percent_of_the_mean_size": 6.8, "mean_absolute_difference_in_changes_between_members_as_percent_of_their_mean_size": 65.9}, "ωB97M-V against r²SCAN+rVV10": {"on_each_member's_sign": {"agree": 4, "disagree": 0}, "on_each_pair's_order": {"agree": 3, "disagree": 0, "too_close_to_tell": 3}, "mean_difference": -0.04, "mean_absolute_difference_as_percent_of_the_mean_size": 14.6, "mean_absolute_difference_in_changes_between_members_as_percent_of_their_mean_size": 145.5}}}]}